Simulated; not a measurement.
{"material": "amorphous Ge₂₀S₅₃.₆Se₂₆.₄", "family": "chalcogenide glasses", "design": {"Ge": 20, "As": 0, "Sb": 0, "Si": 0, "Ga": 0, "chalcogens": {"S": 67, "Se": 33}}, "nominal_atomic_percent": {"Ge": 20, "S": 53.6, "Se": 26.4}, "method": "One small cell of this glass, which a learned potential quenched from the melt. r²SCAN-D3 in the DFT code relaxed the atoms without spin, in a cell whose volume the potential had set, and HSE06 was run on the result. A gap lies between a cell's highest filled and lowest empty levels at Γ. The gap without tail states leaves about four orbitals per hundred atoms out of each band. The formation energy is from the elements' crystals, with no correction. The quench is many orders of magnitude faster than any real melt's, and the glass has no hydrogen or pores, so a deposited film may be denser or lighter. This composition may crystallise or unmix when it is really melted. In tests r²SCAN-D3 lowered the potential's resting cells by 20 to 75 meV/atom, so the potential's structures are approximate.", "check_against_measurements": "None of these values has been checked against measurements.", "atoms_in_the_cell": {"Ge": 16, "S": 42, "Se": 21}, "shows_crystalline_order": false, "formation_energy_ev_per_atom": -0.138, "r2scan_gap_ev": 1.655, "r2scan_gap_without_tail_states_ev": 2.216, "hse06_gap_ev": 2.302, "hse06_gap_without_tail_states_ev": 2.933, "relaxation": {"converged": true, "steps": 30, "energy_change_ev": -2.168, "largest_force_left_ev_per_angstrom": 0.052}, "structure_from_the_learned_potential": {"cubic_cell_side_angstrom": 13.432, "positions_angstrom": {"Ge": [[8.256, 11.5, 10.925], [5.523, 3.519, 4.188], [0.354, 8.54, 12.638], [11.767, 6.475, 4.362], [9.987, 6.035, 7.081], [10.668, 0.072, 2.271], [12.557, 1.509, 13.266], [9.88, 8.949, 12.586], [2.456, 0.364, 11.99], [2.357, 13.382, 8.3], [11.723, 3.4, 2.717], [8.265, 3.915, 8.989], [10.186, 6.524, 1.497], [3.084, 2.044, 6.365], [5.745, 13.001, 11.457], [5.076, 4.684, 7.347]], "S": [[8.335, 10.94, 6.028], [10.458, 0.838, 0.201], [4.707, 5.641, 1.769], [7.174, 2.061, 4.657], [8.413, 9.279, 10.915], [1.553, 1.078, 10.071], [8.469, 7.876, 2.095], [4.637, 9.171, 2.602], [5.923, 4.004, 2.022], [10.593, 3.636, 11.436], [0.107, 6.293, 12.577], [2.296, 11.166, 8.304], [12.06, 7.384, 2.358], [4.045, 8.508, 6.303], [11.507, 1.458, 3.795], [9.986, 3.853, 7.568], [11.42, 10.859, 3.966], [5.5, 9.744, 7.063], [3.71, 2.009, 12.861], [11.976, 11.673, 2.173], [2.945, 4.019, 7.391], [6.651, 12.265, 9.544], [7.134, 9.324, 5.851], [13.218, 3.263, 1.062], [4.363, 0.626, 7.575], [3.775, 12.001, 11.762], [8.048, 6.003, 9.785], [5.576, 10.966, 2.752], [12.787, 4.497, 4.362], [7.389, 12.314, 12.826], [10.089, 12.452, 8.176], [8.634, 12.886, 2.98], [6.456, 3.05, 8.012], [8.232, 7.069, 8.035], [3.249, 7.504, 7.885], [12.761, 11.556, 5.335], [8.952, 9.628, 1.111], [9.617, 6.347, 4.913], [1.178, 0.903, 6.652], [9.615, 10.512, 7.624], [5.679, 5.433, 5.33], [12.815, 7.798, 5.837]], "Se": [[5.495, 1.934, 11.552], [12.023, 7.068, 7.762], [7.599, 1.365, 2.592], [0.705, 13.169, 0.058], [11.961, 9.997, 12.155], [9.644, 4.267, 2.007], [2.241, 12.148, 3.387], [10.414, 12.354, 10.355], [4.935, 6.508, 8.893], [2.225, 5.709, 12.62], [3.555, 9.353, 0.655], [0.791, 10.711, 9.874], [8.74, 2.535, 10.881], [1.219, 10.535, 4.758], [4.401, 12.111, 4.257], [1.314, 9.06, 1.326], [1.982, 9.006, 10.968], [12.287, 2.323, 11.016], [2.634, 4.92, 1.413], [3.411, 2.454, 4.068], [10.212, 6.632, 12.582]]}}, "structure_relaxed_by_dft": {"cubic_cell_side_angstrom": 13.432, "positions_angstrom": {"Ge": [[8.228, 11.664, 10.984], [5.603, 3.518, 4.138], [0.336, 8.566, 12.54], [11.905, 6.274, 4.317], [10.276, 5.654, 7.142], [10.598, 13.395, 2.364], [12.584, 1.312, 13.137], [9.831, 8.947, 12.641], [2.362, 0.2, 11.916], [2.157, 13.416, 8.219], [11.818, 3.246, 2.658], [8.348, 3.763, 9.197], [10.125, 6.37, 1.44], [3.082, 2.046, 6.382], [5.651, 13.11, 11.387], [5.233, 4.583, 7.542]], "S": [[7.982, 11.709, 6.168], [10.526, 0.619, 0.237], [4.346, 5.924, 2.139], [7.423, 2.255, 4.381], [8.322, 9.414, 11.039], [1.553, 1.11, 10.044], [8.259, 7.57, 1.852], [4.886, 9.223, 2.144], [5.768, 4.416, 2.072], [10.67, 3.604, 11.625], [0.041, 6.305, 12.571], [1.729, 11.228, 8.028], [11.925, 7.31, 2.359], [4.57, 8.845, 6.346], [11.311, 1.443, 3.855], [10.084, 3.538, 7.817], [11.373, 10.679, 4.198], [5.472, 10.236, 7.632], [3.544, 1.736, 13.026], [11.789, 11.5, 2.366], [3.123, 3.902, 7.6], [6.73, 12.487, 9.545], [7.464, 9.998, 7.324], [13.341, 2.92, 1.071], [4.206, 0.375, 7.393], [3.737, 11.957, 11.451], [8.269, 5.916, 9.791], [5.431, 11.198, 2.407], [13.01, 4.344, 4.182], [7.208, 12.43, 12.851], [9.755, 0.137, 8.445], [8.496, 12.783, 2.874], [6.461, 2.892, 8.379], [8.545, 6.808, 7.958], [3.604, 7.633, 7.663], [12.905, 11.239, 5.462], [9.091, 9.369, 1.327], [9.808, 6.001, 5.006], [1.043, 1.204, 6.679], [9.813, 12.252, 6.833], [5.924, 5.233, 5.52], [12.912, 7.524, 5.862]], "Se": [[5.058, 1.989, 11.428], [12.578, 6.123, 7.544], [7.419, 1.183, 2.389], [0.615, 12.871, 13.3], [11.89, 10.105, 12.341], [9.728, 4.103, 1.922], [2.187, 12.122, 3.422], [10.37, 12.455, 10.234], [5.127, 6.555, 8.868], [2.129, 5.654, 12.585], [3.751, 9.13, 0.302], [0.326, 10.612, 9.596], [8.708, 2.645, 11.257], [1.216, 10.271, 4.546], [4.389, 11.972, 4.194], [1.465, 9.423, 1.011], [1.69, 8.903, 10.603], [12.297, 2.289, 10.963], [2.413, 5.157, 1.513], [3.498, 2.42, 4.097], [10.268, 6.647, 12.517]]}}, "run_times": ["a learned potential's quench at 0.5 K/ps in LAMMPS, 4 melts to a run, 4 runs (399 to 401 atoms): 4,703 to 6,711 s each on 4 vCPUs (AMD EPYC).", "a learned potential's quench of 6 small cells in LAMMPS (80 atoms): 237 s on 4 vCPUs (AMD EPYC).", "r²SCAN-D3 relaxation, 6 runs (79 to 80 atoms): 80 to 629 s each on 16 vCPUs (AMD EPYC, Intel Xeon).", "r²SCAN-D3 single point, 6 runs (79 to 80 atoms): 7 to 23 s each on 16 vCPUs (AMD EPYC, Intel Xeon).", "HSE06 single point, 6 runs (79 to 80 atoms): 24 to 64 s each on 16 vCPUs (AMD EPYC, Intel Xeon)."]}